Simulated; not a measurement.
{"series": "Ordered monolayers: R = 1H,1H,2H,2H-perfluorohexyl; bare rutile SnO₂(110); 3.11 molecules per nm²", "what_changes": "the head", "about": "These values are gathered from the members' own records, and the series may have further members that aren't given here. A pair of members is compared in the methods that have both. The methods disagree on it if two put it in opposite orders, each by more than any stated margin, and it's otherwise too close to tell if one is within that margin. Signs are counted likewise. A percentage is null where the mean size is within the margin. Agreement between methods doesn't show that they're right.", "quantities": [{"quantity": "the energy of the equation, per molecule, in eV", "methods_and_checks": ["Plane-wave PAW DFT in VASP 6.6.1, at 0 K with no vibrations. rev-vdW-DF2 relaxed the structures, and r²SCAN+rVV10, optB88-vdW and BEEF-vdW are single points on those. These calculations missed our marks against measured monolayers, as their changes of work function are off by 69 to 87%, mostly too negative, and their energies are unchecked. A second, harder search of 55 random layers found a packing over 0.1 eV lower for 3 of them, by up to 0.3 eV (16%). It moved their changes of work function, which depend strongly on the packing, by about 0.14 eV (12%) on average, and by up to 1.6 eV."], "members": [{"member": "R–COOH → RCOO* + H*", "rev-vdW-DF2": -2.69, "r²SCAN+rVV10": -3.15, "optB88-vdW": -3.07, "BEEF-vdW": -2.43}, {"member": "R–PO(OH)₂ → RPO₃H* + H*", "note": "A proton has passed between the cell's heads, which hold 0 and 2 acidic H, so the equation gives only their average form.", "rev-vdW-DF2": -3.59, "r²SCAN+rVV10": -4.17, "optB88-vdW": -4.01, "BEEF-vdW": -3.1}, {"member": "R–SH → RS* + H*", "rev-vdW-DF2": -2.19, "r²SCAN+rVV10": -2.56, "optB88-vdW": -2.53, "BEEF-vdW": -1.81}], "agreement": {"margin": 0.1, "all methods": {"on_each_member's_sign": {"agree": 3, "disagree": 0}, "on_each_pair's_order": {"agree": 3, "disagree": 0}}, "r²SCAN+rVV10 against rev-vdW-DF2": {"on_each_member's_sign": {"agree": 3, "disagree": 0}, "on_each_pair's_order": {"agree": 3, "disagree": 0}, "mean_difference": -0.47, "mean_absolute_difference_as_percent_of_the_mean_size": 16.6, "mean_absolute_difference_in_changes_between_members_as_percent_of_their_mean_size": 15.0}, "optB88-vdW against rev-vdW-DF2": {"on_each_member's_sign": {"agree": 3, "disagree": 0}, "on_each_pair's_order": {"agree": 3, "disagree": 0}, "mean_difference": -0.38, "mean_absolute_difference_as_percent_of_the_mean_size": 13.5, "mean_absolute_difference_in_changes_between_members_as_percent_of_their_mean_size": 5.7}, "BEEF-vdW against rev-vdW-DF2": {"on_each_member's_sign": {"agree": 3, "disagree": 0}, "on_each_pair's_order": {"agree": 3, "disagree": 0}, "mean_difference": 0.377, "mean_absolute_difference_as_percent_of_the_mean_size": 13.3, "mean_absolute_difference_in_changes_between_members_as_percent_of_their_mean_size": 16.4}}}, {"quantity": "the change of work function, in eV", "methods_and_checks": ["Plane-wave PAW DFT in VASP 6.6.1, at 0 K with no vibrations. rev-vdW-DF2 relaxed the structures, and r²SCAN+rVV10, optB88-vdW and BEEF-vdW are single points on those. These calculations missed our marks against measured monolayers, as their changes of work function are off by 69 to 87%, mostly too negative, and their energies are unchecked. A second, harder search of 55 random layers found a packing over 0.1 eV lower for 3 of them, by up to 0.3 eV (16%). It moved their changes of work function, which depend strongly on the packing, by about 0.14 eV (12%) on average, and by up to 1.6 eV."], "members": [{"member": "R–COOH → RCOO* + H*", "rev-vdW-DF2": -0.17, "r²SCAN+rVV10": -0.2, "optB88-vdW": -0.15, "BEEF-vdW": -0.08}, {"member": "R–PO(OH)₂ → RPO₃H* + H*", "note": "A proton has passed between the cell's heads, which hold 0 and 2 acidic H, so the equation gives only their average form.", "rev-vdW-DF2": 0.12, "r²SCAN+rVV10": 0.1, "optB88-vdW": 0.13, "BEEF-vdW": 0.2}, {"member": "R–SH → RS* + H*", "rev-vdW-DF2": 0.06, "r²SCAN+rVV10": 0.09, "optB88-vdW": 0.06, "BEEF-vdW": 0.14}], "agreement": {"margin": 0.3, "all methods": {"on_each_member's_sign": {"agree": 0, "disagree": 0, "too_close_to_tell": 3}, "on_each_pair's_order": {"agree": 0, "disagree": 0, "too_close_to_tell": 3}}, "r²SCAN+rVV10 against rev-vdW-DF2": {"on_each_member's_sign": {"agree": 0, "disagree": 0, "too_close_to_tell": 3}, "on_each_pair's_order": {"agree": 0, "disagree": 0, "too_close_to_tell": 3}, "mean_difference": -0.00667, "mean_absolute_difference_as_percent_of_the_mean_size": null, "mean_absolute_difference_in_changes_between_members_as_percent_of_their_mean_size": null}, "optB88-vdW against rev-vdW-DF2": {"on_each_member's_sign": {"agree": 0, "disagree": 0, "too_close_to_tell": 3}, "on_each_pair's_order": {"agree": 0, "disagree": 0, "too_close_to_tell": 3}, "mean_difference": 0.01, "mean_absolute_difference_as_percent_of_the_mean_size": null, "mean_absolute_difference_in_changes_between_members_as_percent_of_their_mean_size": null}, "BEEF-vdW against rev-vdW-DF2": {"on_each_member's_sign": {"agree": 0, "disagree": 0, "too_close_to_tell": 3}, "on_each_pair's_order": {"agree": 0, "disagree": 0, "too_close_to_tell": 3}, "mean_difference": 0.0833, "mean_absolute_difference_as_percent_of_the_mean_size": null, "mean_absolute_difference_in_changes_between_members_as_percent_of_their_mean_size": null}}}]}